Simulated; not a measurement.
{"property": "local vibrational modes of a defect", "host": "monoclinic HfO₂", "formula": "HfO2", "defect": "Al on a site of Hf paired with Si on a site of Hf", "symbol": "Al_Hf–Si_Hf", "charge": "-1", "space_group_of_the_host": "P2_1/c", "series": ["Local modes of Si on a site of Hf paired with another defect, in monoclinic HfO₂", "Local modes of Al_Hf–Si_Hf in monoclinic HfO₂, by charge", "Local modes of Al_Hf–Si_Hf(-1) across hosts"], "method": "Every value is calculated by DFT, and not measured, in the plane-wave PAW program VASP 6.6.1, and is in the meta-GGA r²SCAN unless it's under another method's name. The cell has 96 sites, on the lattice of r²SCAN in our DFT code, with one mean-value k-point, a cutoff of 500 eV and the PAW files Al, Hf_sv_GW, O_GW_new and Si. Its charge has a uniform background, and its forces no correction for that. Each run began with a rough one in PBEsol, from neutral atoms, whose mismatch in charge can set off a BRMIX warning there. The form and spin that it starts from were the lowest at this charge in HSE06, in a search of many sites, shapes and spins in our DFT code, on an earlier build, in which this charge is stable for some Fermi levels. That leaves out states whose carrier spreads into the host's bands. Such a search misses a lower form in about 4% of cases. r²SCAN relaxed that start, and moved the light atom (Si#1) by ±0.02 Å along three axes. The other force constants began as the perfect supercell's in r²SCAN, with guessed springs for new bonds. Those that a local mode needs were then calculated, by further moves along it, until at least 95% of it lay along calculated moves. That analysis is by our own code. To compare methods, the screened hybrid HSE06 and the GGAs PBEsol and RPBE were each set to relax the defect in that cell, and to move it there along the highest of those modes, up to three (only the highest of a degenerate set), allowing for a small change in their shape. All keep that one lattice. Each method's own would change its values. There is no dispersion term, spin–orbit coupling, temperature or zero-point expansion of the lattice.", "lab_check": "For modes of heavier atoms, r²SCAN passed a check against 45 measured lines in semiconductors, with none in an oxide. It found no mode for one. Its harmonic values of the rest were 2.0% off on average and 9% at worst, and its changes between defects in one host were 8% off, with the right sign in 269 of the 270 that were over 3%. HSE06 was about 2% off, and PBEsol and RPBE 3 to 4% too low. Over both H and heavier atoms, 45 isotope shifts were 4.6% off. Most of the measured lines were read in abstracts, reviews and tables, and no mode in a gap of the host's bands was among them.", "known_error": "In 95 defects in oxides, nitrides and other crystals with wide gaps, a cell of about twice this size changed local modes by 0.5% on average and 2.6% at most, but for one that relaxed otherwise. A 2×2×2 k-mesh changed those of about 120 defects by 0.2% on average and 3% at most. Harder PAW files at 950 eV changed 115 defects' modes by 0.5% on average and 7% at most. Moving every atom changed three defects' by at most 0.2%. A mode near a band's edge can count as local in one cell and not in another, and one can be missed if it's weakly localised, above all in a gap, or if it lies mostly on a displaced neighbour. Under 1,000 cm⁻¹ HSE06's values, which come from its forces, are now and then rough. ", "definitions": "A local mode here lies outside the perfect crystal's phonon bands (over 1% above their top, or in a gap and 2.5% clear of them), and has at least 30% of its kinetic energy on the light atoms and their neighbours. The defect's other atoms may have modes of their own, which are given apart, and only where they were calculated and lie over 2% above the bands. The point group is that of the atoms within about 3 Å of the defect, to 0.05 Å. Modes that it makes degenerate are given as one, at their mean, since the cell's shape and its k-points can split them, and can lower the point group too. Wavenumbers are harmonic unless they're called anharmonic, and are for each element's commonest isotope. Whether a mode shows in infrared absorption or Raman scattering isn't calculated. A light atom's force constants and own wavenumbers are with every other atom held, along its three principal axes, and aren't lines of a spectrum. Its quartiles are those of the wavenumbers among which its kinetic energy along that axis is shared once all atoms move. Inside the host's bands these are rough, since they rest mostly on the perfect crystal's force constants, and are no sharp lines. A small v is a vacancy.", "structure_in_r²SCAN": {"shape": "One Al lies 0.32 Å from a 7-fold site of Hf, with 6 O at 1.85 to 2.01 Å. One Si lies 0.72 Å from a 7-fold site of Hf, with 4 O at 1.65 to 1.67 Å. Those two atoms are 3.16 Å apart.", "point_group": "C1", "atoms_Å": {"Si#1": "0.000 0.000 0.000", "O#2": "0.671 -1.061 -1.075", "O#3": "0.374 -0.471 1.542", "O#4": "-1.639 -0.254 0.090", "O#5": "1.057 1.297 -0.065", "Al#6": "-0.700 -1.878 2.445"}, "largest_force_left_eV/Å": 0.009}, "electrons_in_r²SCAN": {"net_spin_μB": 0, "least_gap_within_one_spin_at_the_k_point_eV": 4.7, "energies_of_other_net_spins_above_it_unrelaxed_eV": {"2 μB": 4.73}}, "top_of_the_host's_phonon_bands_in_r²SCAN": "820 cm⁻¹, from the force constants of a perfect cell of 144 sites. Those lack the long-range field of the longest longitudinal optical waves, which may lie higher, or in a gap. Without that field a gap among the optical bands can also close, and a mode in it then isn't listed.", "local_modes": [{"r²SCAN_wavenumber_cm⁻¹": 895, "degeneracy": 1, "lies": "9% above the host's phonon bands", "shares_of_its_kinetic_energy": {"Si#1": 0.34, "O#2": 0.29, "O#3": 0.27}, "moves_for_a_longest_of_1": {"Si#1": "-0.14 0.18 0.79", "O#2": "0.37 -0.64 -0.68", "O#3": "-0.16 0.34 -0.89", "O#4": "0.16 0.00 -0.02", "Al#6": "0.02 0.05 -0.01"}, "changes_of_bonds_with_those_moves": {"Si#1–O#2": 1.68, "Si#1–O#3": -1.61, "Si#1–O#4": -0.31}, "isotopes_in_r²SCAN": [{"change": "³⁰Si in place of ²⁸Si at Si#1", "wavenumber_cm⁻¹": 885, "shift_cm⁻¹": -10.0}], "by_method_cm⁻¹": {"r²SCAN": 895, "HSE06": 907, "PBEsol": 866, "RPBE": 867}, "methods'_range_as_%_of_their_mean": 4.6}, {"r²SCAN_wavenumber_cm⁻¹": 874, "degeneracy": 1, "lies": "7% above the host's phonon bands", "shares_of_its_kinetic_energy": {"Si#1": 0.33, "O#3": 0.18, "O#5": 0.16, "O#2": 0.14, "O#4": 0.1}, "moves_for_a_longest_of_1": {"Si#1": "0.98 0.08 0.16", "O#2": "-0.38 0.55 0.51", "O#3": "-0.19 0.34 -0.91", "O#4": "-0.72 -0.11 -0.02", "O#5": "-0.56 -0.73 0.06", "Al#6": "0.05 -0.01 0.05"}, "changes_of_bonds_with_those_moves": {"Si#1–O#2": -1.09, "Si#1–O#3": -1.34, "Si#1–O#4": 1.7, "Si#1–O#5": -1.6}, "isotopes_in_r²SCAN": [{"change": "³⁰Si in place of ²⁸Si at Si#1", "wavenumber_cm⁻¹": 866, "shift_cm⁻¹": -8.3}], "by_method_cm⁻¹": {"r²SCAN": 874, "HSE06": 890, "PBEsol": 844, "RPBE": 849}, "methods'_range_as_%_of_their_mean": 5.3}, {"r²SCAN_wavenumber_cm⁻¹": 856, "degeneracy": 1, "lies": "4% above the host's phonon bands, but so near them that the longest longitudinal optical waves, which the cell lacks, may reach it", "shares_of_its_kinetic_energy": {"Si#1": 0.24, "O#2": 0.23, "O#3": 0.21, "O#4": 0.2, "O#5": 0.03}, "moves_for_a_longest_of_1": {"Si#1": "0.39 0.65 -0.09", "O#2": "0.36 -0.67 -0.65", "O#3": "0.16 -0.37 0.87", "O#4": "-0.90 -0.20 -0.07", "O#5": "-0.19 -0.28 0.06"}, "changes_of_bonds_with_those_moves": {"Si#1–O#2": 1.2, "Si#1–O#3": 1.13, "Si#1–O#4": 1.4, "Si#1–O#5": -1.09}, "isotopes_in_r²SCAN": [{"change": "³⁰Si in place of ²⁸Si at Si#1", "wavenumber_cm⁻¹": 848, "shift_cm⁻¹": -7.8}], "by_method_cm⁻¹": {"r²SCAN": 856, "HSE06": 868, "PBEsol": 825, "RPBE": 831}, "methods'_range_as_%_of_their_mean": 5.1}], "light_atoms_in_r²SCAN": [{"atom": "Si#1", "neighbours_Å": {"O#2": 1.653, "O#3": 1.656, "O#4": 1.661, "O#5": 1.674}, "principal_axes": [{"axis": "0.87 0.43 0.23", "force_constant_eV/Å²": 45.2, "own_wavenumber_cm⁻¹": 663, "quartiles_cm⁻¹": [360, 610, 870]}, {"axis": "-0.33 0.19 0.92", "force_constant_eV/Å²": 40.6, "own_wavenumber_cm⁻¹": 629, "quartiles_cm⁻¹": [350, 520, 900]}, {"axis": "0.35 -0.88 0.30", "force_constant_eV/Å²": 28.7, "own_wavenumber_cm⁻¹": 528, "quartiles_cm⁻¹": [210, 370, 740]}]}], "bonds_by_method_Å": {"mean from Si#1 to O#2, O#3, O#4 and O#5": {"r²SCAN": 1.661, "HSE06": 1.656, "PBEsol": 1.674, "RPBE": 1.675}}, "host_crystal": {"primitive_cell_Å": ["5.1136 0.0000 -0.0068", "0.0000 5.1816 0.0000", "-0.8647 0.0000 5.2237"], "supercell_matrices": {"96 sites": [[0, 0, -2], [2, 0, 1], [-1, -2, 0]]}}, "run_times": ["r²SCAN relaxation, force constants and local modes, in VASP, in the small cell (96 atoms): 7,575 s on 16 vCPUs (AMD EPYC).", "HSE06 relaxation and displacements, in VASP, in the small cell (96 atoms): 6,870 s on 32 vCPUs (Intel Xeon).", "PBEsol relaxation and displacements, in VASP, in the small cell (96 atoms): 2,139 s on 16 vCPUs (AMD EPYC).", "RPBE relaxation and displacements, in VASP, in the small cell (96 atoms): 1,855 s on 16 vCPUs (AMD EPYC).", "r²SCAN single point at another spin, in VASP, in the small cell (96 atoms): 218 s on 32 vCPUs (AMD EPYC)."]}